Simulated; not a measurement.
{"material": "P6₃/mmc Ti₂AlC(0001) on P4₂/nmc Zn₃P₂(101)", "family": "metals on semiconductors and insulators", "design": {"substrate": "Zn3P2", "film": "Ti2AlC", "fit": 1}, "method": "One abrupt interface between two stoichiometric slabs in vacuum, at 0 K, with the film strained to the substrate. Indices are on the axes of each space group's standard setting. Each crystal was relaxed beforehand in r²SCAN+rVV10 in VASP. The learned potential PET-MAD ranked its faces and endings, and with D3 chose the arrangement, and but for magnetic metals and some other magnets set the film's thinning and inner displacements and each slab's far face, which DFT holds as they are. r²SCAN+rVV10 in our DFT code (PAW, 480 eV, dipole correction) relaxed up to 6 Å on each side of the interface, and the same atoms of each slab alone, for up to three pairs of endings. The values are those of the pair with the highest work of separation less the cost of its two cuts, which is the potential's less what the bare slabs gain in DFT. Band edges are those of the unstrained bulk crystals in HSE06, plus any spin–orbit shift from r²SCAN in VASP, lined up by the atoms' potentials in each slab's middle, and followed to the interface along any field there.", "check_against_measurements": {"summary": "The barriers were compared with published measurements on 249 pairs, whatever face was measured and with a pair's two barriers related by its measured gap, and were 0.45 eV off for electrons and 0.53 for holes (root mean square), with the largest misses on wide gaps. Their differences between two substrates under one metal beat predicting none, though for electrons only narrowly without the gaps of over 5 eV, but those between two metals on one substrate didn't: they were 0.44 eV off against 0.38, though 70% of those measured at 0.2 eV or more had the right sign. The works were compared with those of 62 pairs, mostly from liquid drops on ceramics or glass and then raised by 28% (the median by which the solid metals' calculated surface energies exceed their liquids' measured surface tensions), and were 0.76 J/m² too high on average, most of all on nitrides, SiC and diamond, and their differences were worse than predicting none (1.04 against 0.54 J/m²). The dipole is unchecked. Where two metals' barriers were calculated to differ by 0.65 eV or more, the measured difference was typically a third of that, so a ranking of metals is the calculation's, and may not hold in real contacts. The 25 electron barriers that were calculated at 0.6 eV or less, with 1.5 eV or more for holes, were 0.5 eV too low on average. About a fifth of the library was added after this comparison: most of its magnets, ordered alloys and semimetals, every crystal of over 24 atoms, and those with Pr, Nd or a noble gas. Eleven electron barriers with those metals, seven of them Cr's, were then 0.77 eV off, or 0.43 without Cr on BN, which was 2.2 eV too low. Three more were stopped unfinished.", "properties": {"electron barrier": {"bar": "missed, with an error in a change of substrate of 0.63 eV, against a bar of 0.40 and 1.31 for predicting no change", "least_change_taken_as_resolved": "0.65 eV"}, "hole barrier": {"bar": "missed, with an error in a change of substrate of 0.80 eV, against a bar of 0.40 and 1.71 for predicting no change", "least_change_taken_as_resolved": "0.8 eV"}}, "failed": {"a barrier's change between two metals on one substrate": "an error of 0.44 eV, against a bar of 0.40 and 0.38 for predicting no change", "work of separation": "an error in a change of 1.04 J/m², against a bar of 0.45 and 0.54 for predicting no change"}}, "known_limit": "Against measurements of liquid metals on crystals with a gap, this method's works of separation did worse than predicting no change. They are those of ideal, clean faces, and can be many times the measured ones, above all on diamond, SiC and nitrides.", "warnings": ["Only those faces of Zn₃P₂ that have small cells were tried, so it may have one of lower energy.", "Nothing tests how far the two crystals would react in time, or whether this interface could be grown. Other faces, endings or oxygen contents can give very different values."], "caution": "Some of these results are doubtful; see the notes after them.", "substrate": {"formula": "Zn3P2", "space_group": "P4_2/nmc", "lattice_lengths_A": [7.996, 7.996, 11.306], "face": "(101)", "cells_in_the_ending": 1, "outer_planes_before_relaxing": "Zn₃, Zn₄ at 0.4 Å, P₈ at 1.0 Å, Zn₅ at 1.9 Å", "on_the_relaxed_bare_face": "each element's outermost atom lies at a depth of 0.0 Å for Zn and 0.4 Å for P", "hse06_gap_eV": 1.17, "r2scan_rvv10_gap_without_spin_orbit_coupling_eV": 0.67, "spin_orbit_coupling_included": true, "bare_ionisation_energy_eV": 4.78, "bare_electron_affinity_eV": 3.61}, "film": {"formula": "Ti2AlC", "space_group": "P6_3/mmc", "lattice_lengths_A": [3.052, 3.052, 13.682], "face": "(0001)", "cells_in_the_ending": 1, "outer_planes_before_relaxing": "Ti, C at 1.1 Å, Ti at 2.3 Å", "on_the_relaxed_bare_face": "each element's outermost atom lies at a depth of 0.0 Å for Ti, 1.1 Å for C and 4.6 Å for Al", "note": "The lattice lengths are the unstrained crystal's, and the bare levels the strained film's.", "bare_work_function_eV": 4.81}, "fit": "14 cells of Ti₂AlC(0001) on 1 of Zn₃P₂(101), with [5-4-10] along [010], in 110.7 Å² and 272 atoms; the film is strained by −1.0% and −1.0% in the plane and +0.6% along its normal", "values": {"electron_barrier_eV": 0.51, "hole_barrier_eV": 0.66, "work_of_separation_J_per_m2": 2.92, "shortest_distance_across_A": 2.47, "interface_dipole_eV": 0.69}, "standard_errors": {}, "definitions": {"electron_barrier_eV": "The substrate's conduction edge less the Fermi level.", "hole_barrier_eV": "The Fermi level less the substrate's valence edge.", "work_of_separation_J_per_m2": "The energy to part the interface into two relaxed slabs, with the film still strained.", "shortest_distance_across_A": "The shortest distance between an atom of the substrate and one of the film.", "interface_dipole_eV": "How far joining raises the film's levels against the substrate's, from where a common vacuum level puts them."}, "search": ["the learned potential PET-MAD, with D3's dispersion, relaxed 64 placings of 4 pairs of endings, and has a work of separation of 3.25 J/m² for this one", "Zn₃P₂ ends, before relaxing and in one cell of its face, in Zn₃, Zn₄ at 0.4 Å, P₈ at 1.0 Å, Zn₅ at 1.9 Å", "Ti₂AlC ends, before relaxing and in one cell of its face, in Ti, C at 1.1 Å, Ti at 2.3 Å"], "other_endings": ["in the same DFT with Zn₃P₂ ending in Zn₅, P₈ at 1.0 Å, Zn₄ at 1.6 Å, Zn₃ at 1.9 Å, which ranks 0.09 J/m² behind: electron barrier 0.33 eV, hole barrier 0.84 eV, dipole +1.09 eV and work of separation 2.84 J/m², with a bare ionisation energy of 4.55 eV for Zn₃P₂ and Ti–P nearest across (its joined cell's furthest atom, of Zn, moved 1.49 Å; less sure, for a rearranged joined cell)"], "bonding": "shortest distance across 2.47 Å (Ti–P, the film's atom first); contacts within 1.17 times their covalent radii and 0.7 Å of both atoms' shortest: Ti–P 19.9 per nm² at 2.47–3.00 Å, Ti–Zn 19.9 per nm² at 2.59–3.22 Å", "structure": {"cell_A": [[7.996, 0.0, 0.0], [0.0, 13.848, 0.0], [0.0, 0.0, 50.4]], "symbols": "Zn Zn Zn Zn Zn Zn Zn P P P P P P P P Zn Zn Zn Zn Zn Zn Zn Zn Zn Zn P P P P P P P P Zn Zn Zn Zn Zn Zn Zn Zn Zn Zn Zn Zn Zn Zn P P P P P P P P Zn Zn Zn Zn Zn Zn Zn Zn Zn Zn P P P P P P P P Zn Zn Zn Zn Zn Zn Zn Zn Zn Zn Zn Zn Zn Zn P P P P P P P P Zn Zn Zn Zn Zn Zn Zn Zn Zn Zn P P P P P P P P Zn Zn Zn Zn Zn Zn Zn Zn Zn Zn Zn Zn Zn Zn P P P P P P P P Zn Zn Zn Zn Zn Zn Zn Zn Zn Zn P P P P P P P P Zn Zn Zn Zn Zn Zn Zn Al Ti C Ti Al Ti C Ti Al Ti C Ti Al Ti C Ti Al Ti C Ti Al Ti C Ti Al Ti C Ti Al Ti C Ti Al Ti C Ti Al Ti C Ti Al Ti C Ti Al Ti C Ti Al Ti C Ti Al Ti C Ti Al Ti C Ti Al Ti C Ti Al Ti C Ti Al Ti C Ti Al Ti C Ti Al Ti C Ti Al Ti C Ti Al Ti C Ti Al Ti C Ti Al Ti C Ti Al Ti C Ti Al Ti C Ti Al Ti C Ti Al Ti C Ti", "substrate_atoms": 160, "positions_from_the_learned_potential_A": [[3.99, 0.08, 6.69], [2.08, 3.5, 6.91], [5.92, 3.5, 6.92], [5.96, 10.29, 7.06], [2.04, 10.29, 7.06], [7.99, 7.03, 7.04], [3.99, 6.86, 7.11], [7.99, 9.31, 7.25], [1.93, 5.78, 7.24], [2.08, 12.67, 7.17], [5.91, 12.67, 7.16], [6.05, 5.79, 7.24], [7.99, 2.3, 7.09], [4.0, 9.17, 7.27], [4.0, 2.3, 7.12], [7.99, 12.01, 8.23], [0.01, 4.31, 8.37], [6.54, 0.8, 8.32], [1.45, 0.81, 8.33], [4.0, 11.92, 8.44], [7.99, 9.01, 9.59], [4.0, 2.48, 9.49], [5.74, 5.92, 9.61], [2.25, 5.92, 9.6], [4.0, 8.91, 9.62], [7.99, 4.65, 10.61], [3.99, 4.6, 10.52], [8.0, 11.59, 10.54], [2.04, 1.19, 10.57], [1.96, 8.09, 10.6], [6.03, 8.09, 10.6], [5.96, 1.19, 10.57], [4.0, 11.5, 10.7], [0.0, 0.03, 11.12], [4.0, 13.8, 11.14], [6.02, 10.58, 11.24], [1.97, 10.58, 11.24], [1.74, 3.37, 11.44], [6.26, 3.37, 11.44], [0.0, 6.74, 11.54], [4.0, 4.8, 12.85], [2.26, 8.16, 12.95], [5.74, 8.16, 12.95], [5.97, 0.95, 13.15], [2.02, 0.95, 13.15], [0.0, 11.6, 13.29], [4.0, 11.52, 13.34], [0.0, 0.04, 13.8], [1.97, 10.37, 13.8], [2.03, 3.44, 13.8], [5.97, 3.44, 13.8], [6.03, 10.37, 13.8], [0.0, 6.89, 13.85], [4.0, 13.81, 13.85], [4.0, 6.88, 13.86], [0.0, 2.63, 14.74], [0.0, 9.02, 14.76], [6.26, 5.6, 14.76], [1.74, 5.6, 14.76], [4.0, 2.54, 14.8], [0.0, 13.61, 16.13], [5.74, 10.55, 16.16], [2.26, 10.55, 16.16], [4.0, 7.14, 16.16], [4.0, 13.53, 16.18], [0.0, 9.27, 17.06], [4.0, 9.26, 17.07], [0.0, 2.34, 17.07], [2.03, 5.79, 17.12], [1.97, 12.71, 17.12], [6.03, 12.71, 17.12], [5.97, 5.79, 17.12], [4.0, 2.26, 17.12], [0.0, 4.63, 17.58], [4.0, 4.55, 17.63], [6.02, 1.35, 17.77], [1.97, 1.35, 17.77], [1.74, 7.99, 17.97], [6.26, 7.99, 17.97], [0.0, 11.36, 18.07], [4.0, 9.41, 19.38], [2.26, 12.78, 19.48], [5.74, 12.78, 19.48], [5.97, 5.57, 19.68], [2.02, 5.57, 19.68], [0.0, 2.37, 19.81], [4.0, 2.29, 19.87], [0.0, 4.66, 20.33], [1.97, 1.14, 20.33], [2.03, 8.06, 20.33], [5.97, 8.06, 20.33], [6.03, 1.14, 20.33], [0.0, 11.51, 20.38], [4.0, 4.58, 20.38], [4.0, 11.5, 20.39], [0.0, 7.24, 21.27], [0.0, 13.63, 21.29], [6.26, 10.22, 21.29], [1.74, 10.22, 21.29], [4.0, 7.16, 21.32], [0.0, 4.38, 22.65], [4.0, 11.75, 22.69], [5.74, 1.32, 22.69], [2.26, 1.32, 22.69], [4.0, 4.3, 22.71], [0.0, 0.04, 23.59], [4.0, 0.03, 23.6], [0.0, 6.95, 23.6], [2.03, 10.4, 23.65], [1.97, 3.48, 23.65], [6.03, 3.48, 23.65], [5.97, 10.4, 23.65], [4.0, 6.88, 23.65], [0.0, 9.25, 24.1], [4.0, 9.17, 24.16], [6.02, 5.97, 24.3], [1.97, 5.97, 24.3], [1.74, 12.61, 24.5], [6.26, 12.61, 24.5], [0.0, 2.12, 24.6], [4.0, 0.18, 25.91], [2.26, 3.55, 26.01], [5.74, 3.55, 26.01], [5.98, 10.16, 26.16], [2.06, 10.17, 26.19], [7.99, 6.91, 26.2], [4.05, 6.93, 26.26], [0.03, 9.17, 26.62], [1.96, 5.74, 26.87], [2.03, 12.66, 26.89], [5.96, 12.67, 26.9], [6.04, 5.73, 26.84], [0.01, 2.28, 26.98], [4.03, 9.19, 27.07], [4.0, 2.27, 26.8], [7.97, 12.24, 28.12], [0.1, 4.43, 27.87], [6.08, 1.08, 27.77], [1.75, 0.96, 27.88], [3.99, 11.7, 27.8], [7.98, 9.77, 28.81], [6.02, 6.48, 29.04], [2.51, 6.97, 28.8], [3.54, 2.9, 28.92], [4.21, 9.18, 29.49], [7.65, 4.82, 30.21], [4.11, 6.32, 30.41], [7.99, 13.29, 30.4], [2.22, 1.44, 30.28], [1.89, 8.93, 30.21], [6.44, 8.61, 30.22], [5.73, 1.74, 30.09], [3.91, 11.61, 30.22], [7.99, 2.31, 30.18], [4.12, 0.06, 30.1], [6.4, 11.34, 30.2], [1.37, 11.37, 30.14], [2.25, 4.54, 30.23], [5.13, 4.13, 30.23], [0.37, 7.1, 30.17], [6.05, 11.34, 43.71], [4.9, 12.66, 41.46], [4.32, 11.01, 40.29], [6.04, 11.34, 39.14], [4.89, 12.66, 36.88], [6.04, 11.33, 34.66], [4.33, 11.0, 33.5], [4.92, 12.61, 32.36], [0.34, 13.32, 43.71], [7.18, 0.79, 41.46], [6.61, 12.99, 40.29], [0.33, 13.32, 39.14], [7.18, 0.79, 36.88], [0.34, 13.32, 34.63], [6.61, 13.0, 33.51], [7.15, 0.79, 32.3], [3.19, 12.33, 43.71], [2.04, 13.65, 41.46], [1.47, 12.0, 40.29], [3.18, 12.33, 39.14], [2.04, 13.65, 36.88], [3.18, 12.34, 34.61], [1.5, 11.99, 33.47], [2.01, 13.63, 32.22], [7.76, 2.44, 43.71], [6.61, 3.76, 41.46], [6.04, 2.11, 40.29], [7.75, 2.44, 39.14], [6.61, 3.76, 36.88], [7.75, 2.42, 34.63], [6.02, 2.11, 33.47], [6.65, 3.72, 32.33], [2.62, 1.45, 43.71], [1.47, 2.77, 41.46], [0.9, 1.12, 40.29], [2.61, 1.45, 39.14], [1.47, 2.77, 36.88], [2.61, 1.43, 34.6], [0.9, 1.1, 33.43], [1.49, 2.78, 32.34], [5.48, 0.46, 43.71], [4.32, 1.78, 41.46], [3.75, 0.13, 40.29], [5.47, 0.46, 39.14], [4.32, 1.78, 36.88], [5.44, 0.47, 34.61], [3.75, 0.13, 33.41], [4.3, 1.8, 32.24], [7.19, 5.41, 43.71], [6.04, 6.72, 41.46], [5.47, 5.07, 40.29], [7.18, 5.41, 39.14], [6.04, 6.73, 36.88], [7.18, 5.42, 34.62], [5.49, 5.09, 33.45], [6.03, 6.73, 32.2], [2.05, 4.42, 43.71], [0.9, 5.73, 41.46], [0.33, 4.09, 40.29], [2.04, 4.42, 39.14], [0.9, 5.74, 36.88], [2.04, 4.41, 34.66], [0.33, 4.07, 33.5], [0.89, 5.69, 32.36], [4.9, 3.43, 43.71], [3.75, 4.75, 41.46], [3.18, 3.1, 40.29], [4.9, 3.43, 39.14], [3.75, 4.75, 36.88], [4.9, 3.43, 34.62], [3.19, 3.09, 33.48], [3.74, 4.78, 32.4], [6.62, 8.37, 43.71], [5.47, 9.69, 41.46], [4.9, 8.04, 40.29], [6.61, 8.37, 39.14], [5.46, 9.69, 36.88], [6.6, 8.36, 34.6], [4.9, 8.04, 33.4], [5.48, 9.72, 32.29], [1.48, 7.38, 43.71], [0.33, 8.7, 41.46], [7.75, 7.05, 40.29], [1.47, 7.38, 39.14], [0.32, 8.7, 36.88], [1.45, 7.39, 34.62], [7.74, 7.06, 33.44], [0.31, 8.73, 32.29], [4.33, 6.4, 43.71], [3.18, 7.71, 41.46], [2.61, 6.06, 40.29], [4.32, 6.39, 39.14], [3.18, 7.72, 36.88], [4.34, 6.41, 34.61], [2.6, 6.08, 33.5], [3.16, 7.72, 32.29], [0.91, 10.35, 43.71], [7.75, 11.67, 41.46], [7.18, 10.02, 40.29], [0.9, 10.35, 39.14], [7.75, 11.67, 36.88], [0.9, 10.35, 34.63], [7.17, 10.02, 33.48], [7.76, 11.71, 32.41], [3.76, 9.36, 43.71], [2.61, 10.68, 41.46], [2.04, 9.03, 40.29], [3.75, 9.36, 39.14], [2.61, 10.68, 36.88], [3.76, 9.35, 34.62], [2.03, 9.03, 33.49], [2.64, 10.64, 32.33]], "relaxed_positions_A": [[3.99, 0.08, 6.69], [2.08, 3.5, 6.91], [5.92, 3.5, 6.92], [5.96, 10.29, 7.06], [2.04, 10.29, 7.06], [7.99, 7.03, 7.04], [3.99, 6.86, 7.11], [7.99, 9.31, 7.25], [1.93, 5.78, 7.24], [2.08, 12.67, 7.17], [5.91, 12.67, 7.16], [6.05, 5.79, 7.24], [7.99, 2.3, 7.09], [4.0, 9.17, 7.27], [4.0, 2.3, 7.12], [7.99, 12.01, 8.23], [0.01, 4.31, 8.37], [6.54, 0.8, 8.32], [1.45, 0.81, 8.33], [4.0, 11.92, 8.44], [7.99, 9.01, 9.59], [4.0, 2.48, 9.49], [5.74, 5.92, 9.61], [2.25, 5.92, 9.6], [4.0, 8.91, 9.62], [7.99, 4.65, 10.61], [3.99, 4.6, 10.52], [8.0, 11.59, 10.54], [2.04, 1.19, 10.57], [1.96, 8.09, 10.6], [6.03, 8.09, 10.6], [5.96, 1.19, 10.57], [4.0, 11.5, 10.7], [0.0, 0.03, 11.12], [4.0, 13.8, 11.14], [6.02, 10.58, 11.24], [1.97, 10.58, 11.24], [1.74, 3.37, 11.44], [6.26, 3.37, 11.44], [0.0, 6.74, 11.54], [4.0, 4.8, 12.85], [2.26, 8.16, 12.95], [5.74, 8.16, 12.95], [5.97, 0.95, 13.15], [2.02, 0.95, 13.15], [0.0, 11.6, 13.29], [4.0, 11.52, 13.34], [0.0, 0.04, 13.8], [1.97, 10.37, 13.8], [2.03, 3.44, 13.8], [5.97, 3.44, 13.8], [6.03, 10.37, 13.8], [0.0, 6.89, 13.85], [4.0, 13.81, 13.85], [4.0, 6.88, 13.86], [0.0, 2.63, 14.74], [0.0, 9.02, 14.76], [6.26, 5.6, 14.76], [1.74, 5.6, 14.76], [4.0, 2.54, 14.8], [0.0, 13.61, 16.13], [5.74, 10.55, 16.16], [2.26, 10.55, 16.16], [4.0, 7.14, 16.16], [4.0, 13.53, 16.18], [0.0, 9.27, 17.06], [4.0, 9.26, 17.07], [0.0, 2.34, 17.07], [2.03, 5.79, 17.12], [1.97, 12.71, 17.12], [6.03, 12.71, 17.12], [5.97, 5.79, 17.12], [4.0, 2.26, 17.12], [0.0, 4.63, 17.58], [4.0, 4.55, 17.63], [6.02, 1.35, 17.77], [1.97, 1.35, 17.77], [1.74, 7.99, 17.97], [6.26, 7.99, 17.97], [0.0, 11.36, 18.07], [4.0, 9.41, 19.38], [2.26, 12.78, 19.48], [5.74, 12.78, 19.48], [5.97, 5.57, 19.68], [2.02, 5.57, 19.68], [0.0, 2.37, 19.81], [4.0, 2.29, 19.87], [0.0, 4.66, 20.33], [1.97, 1.14, 20.33], [2.03, 8.06, 20.33], [5.97, 8.06, 20.33], [6.03, 1.14, 20.33], [0.0, 11.51, 20.38], [4.0, 4.58, 20.38], [4.0, 11.5, 20.39], [0.0, 7.24, 21.27], [0.0, 13.63, 21.29], [6.26, 10.22, 21.29], [1.74, 10.22, 21.29], [4.0, 7.16, 21.32], [0.0, 4.38, 22.65], [4.0, 11.75, 22.69], [5.74, 1.32, 22.69], [2.26, 1.32, 22.69], [4.0, 4.3, 22.71], [0.0, 0.04, 23.59], [4.0, 0.03, 23.6], [0.0, 6.95, 23.6], [2.03, 10.4, 23.65], [1.97, 3.48, 23.65], [6.03, 3.48, 23.65], [5.97, 10.4, 23.65], [4.0, 6.88, 23.65], [0.0, 9.25, 24.1], [4.0, 9.17, 24.16], [6.02, 5.97, 24.3], [1.97, 5.97, 24.3], [1.74, 12.61, 24.5], [6.26, 12.61, 24.5], [0.0, 2.12, 24.6], [4.0, 0.18, 25.91], [2.26, 3.55, 26.01], [5.74, 3.55, 26.01], [5.97, 10.2, 26.2], [2.02, 10.2, 26.31], [7.87, 6.86, 26.3], [4.03, 6.95, 26.29], [-0.0, 9.14, 26.62], [1.91, 5.8, 26.78], [1.97, 12.67, 26.91], [5.95, 12.7, 26.91], [5.92, 5.73, 26.84], [0.04, 2.3, 27.02], [4.02, 9.22, 27.06], [4.02, 2.26, 26.8], [7.9, 12.07, 28.12], [0.84, 4.16, 28.25], [6.03, 1.14, 27.8], [1.23, 0.65, 28.27], [3.95, 11.81, 27.87], [7.98, 9.61, 28.84], [6.02, 6.37, 29.06], [2.54, 6.92, 28.74], [3.2, 2.94, 28.78], [4.25, 9.25, 29.46], [7.53, 4.94, 30.35], [4.08, 6.21, 30.44], [8.05, 13.35, 30.49], [2.3, 1.46, 30.44], [1.96, 8.9, 30.22], [6.4, 8.54, 30.3], [5.81, 1.75, 30.12], [3.93, 11.61, 30.29], [8.04, 2.45, 30.31], [4.2, 0.08, 30.1], [6.51, 11.24, 30.25], [1.27, 11.27, 30.24], [2.21, 4.49, 30.34], [4.97, 3.92, 30.36], [0.46, 7.11, 30.21], [6.06, 11.35, 43.8], [4.91, 12.67, 41.55], [4.34, 11.02, 40.38], [6.06, 11.35, 39.23], [4.91, 12.67, 36.97], [6.05, 11.35, 34.72], [4.35, 11.03, 33.55], [4.93, 12.63, 32.41], [0.35, 13.33, 43.8], [7.2, 0.8, 41.55], [6.63, 13.0, 40.38], [0.34, 13.33, 39.23], [7.2, 0.8, 36.97], [0.35, 13.34, 34.72], [6.62, 13.02, 33.57], [7.16, 0.83, 32.38], [3.21, 12.34, 43.8], [2.06, 13.66, 41.55], [1.49, 12.01, 40.38], [3.2, 12.34, 39.23], [2.06, 13.66, 36.97], [3.2, 12.36, 34.69], [1.5, 12.01, 33.56], [2.03, 13.65, 32.33], [7.78, 2.45, 43.8], [6.63, 3.77, 41.55], [6.06, 2.12, 40.38], [7.77, 2.45, 39.23], [6.62, 3.77, 36.97], [7.76, 2.43, 34.72], [6.03, 2.13, 33.56], [6.66, 3.75, 32.43], [2.64, 1.46, 43.8], [1.49, 2.78, 41.55], [0.92, 1.13, 40.38], [2.63, 1.46, 39.23], [1.48, 2.78, 36.97], [2.64, 1.44, 34.69], [0.91, 1.11, 33.53], [1.52, 2.78, 32.46], [5.49, 0.47, 43.8], [4.34, 1.79, 41.55], [3.77, 0.14, 40.38], [5.48, 0.47, 39.23], [4.34, 1.79, 36.97], [5.46, 0.48, 34.69], [3.77, 0.14, 33.5], [4.31, 1.83, 32.31], [7.21, 5.42, 43.8], [6.06, 6.74, 41.55], [5.48, 5.09, 40.38], [7.2, 5.42, 39.23], [6.05, 6.74, 36.97], [7.18, 5.45, 34.7], [5.49, 5.1, 33.55], [6.05, 6.72, 32.26], [2.07, 4.43, 43.8], [0.92, 5.75, 41.55], [0.34, 4.1, 40.38], [2.06, 4.43, 39.23], [0.91, 5.75, 36.97], [2.06, 4.43, 34.75], [0.34, 4.1, 33.6], [0.89, 5.69, 32.44], [4.92, 3.44, 43.8], [3.77, 4.76, 41.55], [3.2, 3.11, 40.38], [4.91, 3.44, 39.23], [3.77, 4.76, 36.97], [4.92, 3.44, 34.72], [3.2, 3.1, 33.59], [3.75, 4.77, 32.48], [6.64, 8.39, 43.8], [5.48, 9.7, 41.55], [4.91, 8.05, 40.38], [6.63, 8.39, 39.23], [5.48, 9.71, 36.97], [6.61, 8.39, 34.65], [4.91, 8.05, 33.45], [5.49, 9.74, 32.34], [1.5, 7.4, 43.8], [0.34, 8.71, 41.55], [7.77, 7.07, 40.38], [1.49, 7.4, 39.23], [0.34, 8.72, 36.97], [1.46, 7.41, 34.69], [7.75, 7.08, 33.51], [0.34, 8.76, 32.33], [4.35, 6.41, 43.8], [3.2, 7.73, 41.55], [2.63, 6.08, 40.38], [4.34, 6.41, 39.23], [3.2, 7.73, 36.97], [4.35, 6.44, 34.69], [2.61, 6.1, 33.57], [3.16, 7.72, 32.33], [0.92, 10.37, 43.8], [7.77, 11.68, 41.55], [7.2, 10.03, 40.38], [0.92, 10.36, 39.23], [7.77, 11.68, 36.97], [0.9, 10.36, 34.7], [7.18, 10.04, 33.53], [7.79, 11.74, 32.47], [3.78, 9.38, 43.8], [2.63, 10.69, 41.55], [2.06, 9.04, 40.38], [3.77, 9.37, 39.23], [2.63, 10.7, 36.97], [3.77, 9.36, 34.68], [2.04, 9.04, 33.55], [2.64, 10.66, 32.41]], "largest_force_eV_per_A": 0.043}, "notes_on_the_results": {"warnings": ["The joined cell has rearranged, moving an atom of Zn in Zn₃P₂ by 2.5 Å, and another search could end elsewhere."]}, "run_times": ["structure search with the learned potential PET-MAD and D3 (272 atoms): 861 s on 16 vCPUs (AMD EPYC).", "r²SCAN+rVV10 potentials and edges of a bulk crystal in our DFT code (40 atoms): 21 s on 16 vCPUs (AMD EPYC).", "HSE06 band edges of a bulk crystal in our DFT code (40 atoms): 12 s on 60 vCPUs (AMD EPYC).", "r²SCAN+rVV10 relaxation of a slab in our DFT code, 5 runs (112 to 272 atoms): 79 to 1,983 s each on 16 vCPUs (AMD EPYC, Intel Xeon).", "r²SCAN+rVV10 single point of a slab in our DFT code, 2 runs (272 atoms): 279 to 334 s each on 60 vCPUs (Intel Xeon).", "r²SCAN+rVV10 single point of a slab in our DFT code, 3 runs (112 to 160 atoms): 21 to 198 s each on 16 vCPUs (AMD EPYC)."]}